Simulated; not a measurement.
{"subject": "a clean grain boundary", "material": "TiN (rock salt)", "boundary": "Σ83 (735)[11-2] symmetric tilt boundary", "method": "Plane-wave PAW DFT in our DFT code, at 0 K, without vibrations or spin–orbit coupling. The cell is a periodic bicrystal of 104 atoms, with two equivalent boundaries about 13 Å apart. r²SCAN relaxed its atoms (to 0.01 eV/Å, from a shaken start in place of the program's test for saddles) and its third vector, with the other two held at r²SCAN's bulk lattice. The boundary's energy is the bicrystal's excess over the perfect crystal, on the same k-points in the plane. The work of separation is the energy to part one boundary into two faces in the same repeat, so it has no plastic work and no larger reconstruction. The faces are as the cut leaves them, and may keep part of the boundary. r²SCAN relaxed the faces on a coarser mesh, and their energy is on the bicrystal's. The values in PBEsol and RPBE are single points on r²SCAN's structures, scaled evenly to each method's own bulk volume. The bicrystal's mesh has 82 k-points, a Gaussian smearing of 0.15 eV is extrapolated to none, and the smooth cutoff's middle is 510 eV in r²SCAN, 480 eV in PBEsol and 480 eV in RPBE. The search for lower electronic states was on for these energies.", "search": "Potentials only proposed the structures. 1,012 trials, many with annealing, varied the grains' slide and the boundary's number of atoms, in repeats of up to 2 coincidence cells, at the crystal's own composition. Most ran on the learned potential NEP89, and the learned potential PET-MAD ranked the best. The first two searches, which were independent, ended on the same energy. r²SCAN relaxed 4 candidates, and this is the lowest that ended soundly, or the simplest within 0.003 J/m² plus 0.7% of it. The cut is the weakest that the potential found among 88 flat and wavy ones.", "lab_check": "Our energies of conducting compounds' boundaries have no lab check, as we found no usable measurement.", "our_tests": "These are of samples from all our crystals. Of 62 boundaries searched again, about three times as long and from other seeds, 4 fell by 3 to 5% in energy and no other by over 1%. In 30, grains 1.7 times as thick changed the energy by 1.3% on average (at most 6.5%), and the excess volume by 0.03 Å (10% of its mean). Relaxing 13 again, with no symmetry and the program's own tolerances and test for saddles, left 12 within 0.5%, while one grain of the other transformed. On six, VASP's r²SCAN was within 3% of our DFT code's in the work of separation, and in the energy within 4%, or 0.003 J/m² for a twin of 0.02.", "doubts": ["Its work of separation is an upper bound, as a larger repeat or a further search may find a weaker cut."], "geometry": {"relation": "The upper grain is the lower one turned by 180° about the boundary's normal.", "disorientation_deg": 42.7, "lower_grain's_directions": {"x": "[11-2]", "y": "[-11 19 4]"}, "r²SCAN_lattice_constants_A": [4.232, 4.232, 4.232], "in_series": ["symmetric tilt about [11-2], at 143.8° (the tilt angle, which is 0° on (1-10))"]}, "boundary_energy_J_m2": {"r²SCAN": 2.541, "PBEsol": 2.641, "RPBE": 2.174}, "work_of_separation_J_m2": {"r²SCAN": 3.09, "PBEsol": 3.27, "RPBE": 2.25}, "agreement": "The methods agree on the sign of the boundary's energy, and span 18% of r²SCAN's value. The methods agree on the sign of the work of separation, and span 33% of r²SCAN's value.", "r²SCAN_plain_faces": {"about": "r²SCAN relaxed the perfect crystal's slab, 14 Å thick or more and in its smallest repeat, at the flat cut on this plane that the potential found weakest. Where the grains' planes differ, it's the mean of their two slabs. They weren't rebuilt, and here lie well above the faces that the boundary's own cut leaves. The work to those faces is the work of that cleaving less the boundary's energy.", "work_of_cleaving_the_perfect_crystal_J_m2": 6.07, "work_of_separation_to_those_faces_J_m2": 3.53}, "r²SCAN_form": {"about": "A bond joins unlike atoms within 2.64 Å, so any between like atoms go uncounted. An atom is disturbed if its nearest shells, of twelve or more atoms, lie, as a root mean square, over a tenth of the shortest bond from their places in either grain. A hole's radius is the distance from its middle to the nearest nucleus. Counts are for one boundary.", "excess_volume_A3_per_A2": 0.5, "repeat_in_coincidence_cells": 1, "repeat's_area_A2": 40.8, "the_boundary's_plane_is": "no mirror or glide plane", "disturbed_atoms_per_nm2": 58.8, "net_bonds_missing_per_nm2": 17.2, "bonds_cut_in_separation_per_nm2": 27.0, "shortest_distances_A": {"bicrystal": {"N–N": 2.37, "N–Ti": 1.94, "Ti–Ti": 2.63}, "bulk": {"N–N": 2.99, "N–Ti": 2.12, "Ti–Ti": 2.99}}, "roomiest_hole's_radius_A": {"bicrystal": 2.04, "bulk": 1.83}}, "r²SCAN_sites": {"about": "The 12 most disturbed of the boundary's unlike sites, and then the bulk's.", "columns": ["element", "height_over_the_boundary_A", "in_each_repeat", "bonds", "shortest_bond_A", "mean_bond_A", "voronoi_volume_A3", "bader_charge_e"], "rows": [["Ti", -0.24, 1, 5, 1.98, 2.03, 9.8, 1.7], ["Ti", 1.08, 1, 4, 1.94, 2.02, 11.4, 1.56], ["N", -0.28, 1, 5, 2.03, 2.07, 10.6, -1.72], ["Ti", -0.22, 1, 6, 2.14, 2.24, 11.8, 1.62], ["N", 0.96, 1, 5, 1.95, 2.06, 9.8, -1.63], ["N", -0.55, 1, 5, 1.98, 2.21, 12.0, -1.76], ["N", 1.2, 1, 5, 2.04, 2.08, 10.8, -1.74], ["Ti", -0.96, 1, 4, 1.99, 2.07, 12.8, 1.67], ["N", -1.41, 1, 5, 1.98, 2.05, 9.6, -1.64], ["Ti", 1.25, 1, 6, 2.03, 2.18, 10.4, 1.83], ["Ti", -1.53, 1, 5, 2.03, 2.09, 10.6, 1.49], ["N", 1.59, 1, 5, 1.94, 2.13, 11.1, -1.72], ["Ti", "bulk", null, 6, 2.12, 2.12, 9.5, 1.83], ["N", "bulk", null, 6, 2.12, 2.12, 9.5, -1.83]]}, "r²SCAN_other_forms": [{"repeat_in_coincidence_cells": 1, "boundary_energy_J_m2": 2.657, "excess_volume_A3_per_A2": 0.48}, {"repeat_in_coincidence_cells": 2, "boundary_energy_J_m2": 2.799, "excess_volume_A3_per_A2": 0.54}], "r²SCAN_structure": {"about": "The relaxed bicrystal, in Cartesian Å. One boundary lies at z = 12.57, and the other at about 0.", "cell": [[5.183, 0.0, 0.0], [-0.864, 7.87, 0.0], [0.0, 0.0, 25.146]], "atoms": ["N 0.06 4.58 0.96", "Ti 4.40 0.06 1.08", "N 2.67 3.25 1.20", "Ti 0.83 6.52 1.25", "N -0.01 1.76 1.59", "Ti 3.62 4.93 1.98", "N 2.68 0.28 2.10", "Ti 0.92 3.43 2.32", "N 4.40 6.78 2.54", "Ti 3.45 2.12 2.74", "N 1.81 5.36 3.03", "Ti 0.98 0.68 3.20", "N 4.39 3.91 3.50", "Ti 2.70 7.13 3.74", "N 1.80 2.49 3.98", "Ti 0.11 5.75 4.17", "N 4.39 1.07 4.41", "Ti 2.66 4.29 4.68", "N 0.95 7.52 4.88", "Ti 0.06 2.86 5.10", "N 3.54 6.09 5.35", "Ti 2.65 1.44 5.58", "N 0.93 4.67 5.81", "Ti 0.08 0.02 6.06", "N 3.54 3.24 6.29", "Ti 1.83 6.46 6.50", "N 0.94 1.82 6.74", "Ti 4.41 5.07 6.95", "N 3.54 0.40 7.20", "Ti 1.81 3.62 7.42", "N 0.09 6.85 7.68", "Ti 4.41 2.21 7.91", "N 2.66 5.44 8.12", "Ti 1.83 0.77 8.37", "N 0.08 4.01 8.59", "Ti 3.52 7.24 8.85", "N 2.67 2.57 9.06", "Ti 0.91 5.80 9.36", "N 0.09 1.16 9.51", "Ti 3.52 4.41 9.72", "N 1.85 7.58 10.05", "Ti 0.91 2.95 10.25", "N 4.40 6.17 10.51", "Ti 3.60 1.51 10.75", "N 1.77 4.78 10.95", "Ti 0.97 0.17 11.04", "N 4.38 3.36 11.16", "Ti 2.79 6.57 11.61", "N 1.89 1.83 12.02", "N 4.47 0.46 12.29", "Ti 2.68 3.62 12.33", "Ti 0.07 4.90 12.35", "N 4.26 3.29 13.53", "Ti -0.08 7.81 13.65", "N 1.65 4.62 13.77", "Ti 3.49 1.35 13.82", "N 4.33 6.11 14.17", "Ti 0.70 2.94 14.55", "N 1.64 7.59 14.68", "Ti 3.40 4.44 14.90", "N -0.08 1.09 15.11", "Ti 0.87 5.75 15.31", "N 2.51 2.51 15.60", "Ti 3.34 7.19 15.77", "N -0.07 3.96 16.08", "Ti 1.62 0.74 16.32", "N 2.52 5.38 16.55", "Ti 4.21 2.12 16.74", "N -0.07 6.80 16.99", "Ti 1.66 3.58 17.25", "N 3.37 0.35 17.45", "Ti 4.26 5.01 17.67", "N 0.78 1.78 17.92", "Ti 1.67 6.43 18.15", "N 3.39 3.20 18.38", "Ti 4.24 7.85 18.64", "N 0.78 4.63 18.86", "Ti 2.49 1.41 19.08", "N 3.38 6.05 19.32", "Ti -0.09 2.80 19.52", "N 0.78 7.47 19.77", "Ti 2.51 4.25 19.99", "N 4.23 1.02 20.25", "Ti -0.09 5.66 20.48", "N 1.66 2.43 20.70", "Ti 2.49 7.10 20.94", "N 4.24 3.86 21.17", "Ti 0.80 0.63 21.42", "N 1.65 5.30 21.63", "Ti 3.41 2.07 21.93", "N 4.23 6.71 22.08", "Ti 0.80 3.46 22.29", "N 2.47 0.30 22.62", "Ti 3.41 4.92 22.83", "N -0.08 1.70 23.09", "Ti 0.72 6.36 23.32", "N 2.55 3.09 23.52", "Ti 3.35 7.71 23.62", "N -0.06 4.51 23.73", "Ti 1.53 1.30 24.18", "N 2.43 6.04 24.59", "N -0.15 7.41 24.87", "Ti 1.64 4.25 24.91", "Ti 4.24 2.97 24.93"]}, "notes_on_the_results": {"doubts": ["In r²SCAN, PBEsol and RPBE the cleaved cell is spin-polarised."]}, "run_times": ["search for the boundary's low forms, on the learned potential NEP89 (in LAMMPS) and the learned potential PET-MAD, 2 runs: 444 to 822 s each on 16 vCPUs (AMD EPYC, Intel Xeon).", "r²SCAN relaxation of the bulk, in our DFT code (2 atoms): 16 s on 16 vCPUs (AMD EPYC).", "r²SCAN relaxation of one form of the boundary, with single points of it and of the perfect crystal, in our DFT code, 3 runs (104 atoms): 447 to 1,278 s each on 16 vCPUs (AMD EPYC, Intel Xeon).", "r²SCAN relaxation of one form of the boundary, with single points of it and of the perfect crystal, in our DFT code (204 atoms): 673 s on 32 vCPUs (AMD EPYC).", "r²SCAN single points of the bicrystal and the perfect crystal, in our DFT code, 3 runs (104 to 204 atoms): 453 to 3,176 s each on 32 vCPUs (AMD EPYC, AMD EPYC 9755, Intel Xeon).", "search for the weakest cut, on the learned potential PET-MAD (104 atoms): 63 s on 16 vCPUs (AMD EPYC).", "r²SCAN relaxation and single point of the cleaved cell, in our DFT code (104 atoms): 3,046 s on 32 vCPUs (Intel Xeon).", "PBEsol relaxation of the bulk, in our DFT code (2 atoms): 14 s on 16 vCPUs (AMD EPYC).", "PBEsol single points of the bicrystal and the perfect crystal, in our DFT code (104 atoms): 2,840 s on 16 vCPUs (Intel Xeon).", "PBEsol single point of the cleaved cell, in our DFT code (104 atoms): 1,667 s on 32 vCPUs (AMD EPYC 9755).", "RPBE relaxation of the bulk, in our DFT code (2 atoms): 17 s on 16 vCPUs (AMD EPYC).", "RPBE single points of the bicrystal and the perfect crystal, in our DFT code (104 atoms): 4,058 s on 16 vCPUs (Intel Xeon).", "RPBE single point of the cleaved cell, in our DFT code (104 atoms): 621 s on 32 vCPUs (Intel Xeon).", "search for the perfect crystal's weakest flat cut, on the learned potential PET-MAD (62 atoms): 23 s on 8 vCPUs (AMD EPYC).", "r²SCAN relaxation and single point of the cleaved cell, in our DFT code (62 atoms): 16,333 s on 16 vCPUs (Intel Xeon)."]}